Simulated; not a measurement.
{"formula": "BiSbF8", "space_group": "P2_1/m", "property": "band gap", "method": {"name": "HSE06, without phonons or spin–orbit coupling, but for the values that name the coupling", "program": "dft", "known_error": "In our tests on 56 compounds of Tl, Pb or Bi, HSE06 without spin–orbit coupling missed the measured gap by 0.5 eV on average, and was usually too wide."}, "notes": ["The change that spin–orbit coupling makes to the gap is from HSE06 made self-consistent with it.", "In our tests on 16 gaps under 4 eV, HSE06 with the coupling was 0.2 eV narrower than measured on average, and it can be 1 eV narrower in an ionic crystal.", "Coordinates of k are in the reciprocal axes of the conventional cell."], "caution": "The crystal's structure or ground state is in some doubt; see the notes after the results.", "structure": {"cell": {"a": 6.265, "b": 6.631, "c": 7.128, "beta": 105.08}, "sites": [["Bi", "2e", 0.0764, 0.25, 0.4198], ["Sb", "2e", 0.6902, 0.25, 0.8118], ["F", "2e", -0.0454, 0.25, 0.7208], ["F", "2e", 0.446, 0.25, -0.0863], ["F", "2e", 0.506, 0.25, 0.5545], ["F", "2e", 0.8831, 0.25, 0.0679], ["F", "4f", 0.1954, 0.5309, 0.6088], ["F", "4f", 0.2868, 0.4659, 0.1986]], "relaxed_in": "r²SCAN+rVV10", "starting_structure": "a guess, made by putting other elements into another crystal's structure, and relaxing or resizing it with learned potentials"}, "values": {"band_gap_eV": 5.19, "gap_type": "indirect", "valence_top_at": "Γ", "conduction_bottom_at": "zone-boundary point k = (0, 0, 0.5)", "least_direct_gap_eV": 5.29, "least_direct_gap_at": "zone-boundary point k = (0, 0, 0.5)", "band_gap_with_spin_orbit_eV": 4.94, "least_direct_gap_with_spin_orbit_eV": 5.04}, "ground_state": {"method": "r²SCAN+rVV10", "program": "dft", "energy_above_hull_meV_per_atom": 0, "band_gap_eV": 4.26, "band_gap_with_spin_orbit_eV": 4.05, "magnetic_order": "none"}, "notes_on_the_results": {"notes": ["The remaining notes are on the crystal's structure and ground state.", "The crystal's relaxation moved far from the starting structure.", "An estimate puts this formula's other structure higher. It rests on a stored DFT result in the DFT code's r²SCAN+D4, shifted by a fit to the scale of the DFT code's r²SCAN+rVV10. Only the shift depends on a structure that a learned potential relaxed."]}, "run_times": {"this_property": ["HSE06 single point with band energies (20 atoms, 3×3×3 k-mesh, bands at 8 k-points): 38 s on 16 vCPUs (AMD EPYC).", "HSE06 single point (20 atoms, 18 k-points): 13 s on 16 vCPUs (AMD EPYC).", "HSE06+SOC single point (20 atoms, 18 k-points): 83 s on 16 vCPUs (AMD EPYC).", "Together these used 36 vCPU-minutes."]}}